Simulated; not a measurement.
{"formula": "Mg2Ni3Si2", "space_group": "Pmma", "property": "Bader charges", "method": {"name": "r²SCAN, with Bader's analysis of the density", "program": "our DFT code", "known_error": "In our tests on over 100 crystals, our DFT code's and VASP's mean charges of an element differed by 0.01 e in the median, and by about 0.3 e at most, in perchlorates, where our DFT code's match a calculation with all the electrons."}, "notes": ["Sites are numbered by element in the order of the structure's list, and are given only where an element's atoms differ by 0.05 e or more.", "A Bader charge is not an oxidation state: in a salt it's usually smaller, and in an alloy it also counts how the atoms share the space.", "Our own script averages the atoms' charges, and gives any maximum of the density on a bond between two like atoms of a non-metal or metalloid to those atoms.", "Electrons between the atoms, as in an electride, count as an atom's unless the density has a maximum there."], "structure": {"cell": {"a": 8.411, "b": 3.81, "c": 6.165}, "sites": [["Mg", "2a", 0, 0, 0], ["Mg", "2f", 0.25, 0.5, 0.3706], ["Ni", "2e", 0.25, 0, 0.7193], ["Ni", "4j", 0.0552, 0.5, 0.6867], ["Si", "2c", 0, 0, 0.5], ["Si", "2f", 0.25, 0.5, 0.9387]], "relaxed_in": "r²SCAN", "starting_structure": "a guess, made by putting other elements into a structure that a learned potential had relaxed, and scaling its cell"}, "values": {"mean_charges_e": {"Mg": 1.61, "Ni": -0.8, "Si": -0.41}, "charges_of_unlike_sites_e": {"Ni1": -0.56, "Ni2": -0.92, "Si1": -0.13, "Si2": -0.7}, "mean_basin_volumes_Å3": {"Mg": 5.9, "Ni": 15.5, "Si": 20.2}}, "ground_state": {"method": "r²SCAN", "program": "our DFT code", "energy_above_hull_meV_per_atom": 60, "magnetic_order": "none"}, "run_times": {"this_property": ["Our DFT code, r²SCAN single point with Bader charges (14 atoms, 432 k-points): 19 s on 16 vCPUs (Intel Xeon)."]}}